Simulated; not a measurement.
{"series": "Adsorption of the compounds MCl4 on Si(111), with one F on each top Si atom, beyond DFT", "what_changes": "the central atom M", "about": "These values are gathered from the members' own records, and the series may have further members that aren't given here. A pair of members is compared in the methods that have both. The methods disagree on it if two put it in opposite orders, each by more than any stated margin, and it's otherwise too close to tell if one is within that margin. Signs are counted likewise. A percentage is null where the mean size is within the margin. Agreement between methods doesn't show that they're right.", "quantities": [{"quantity": "adsorption energy, in eV", "methods_and_checks": ["Plane-wave PAW DFT, with one adsorbate in a periodic slab's cell. A learned potential proposed the poses, r²SCAN+rVV10 relaxed the best, and the other functionals took its lowest structure, which they relaxed again on metals and left as it was elsewhere, so another form may be lower in them. Each value is for the lowest structure found in which the adsorbate stays whole, counted from the clean slab and the free adsorbate, and is negative for binding. A member that reacted in every start, or in effect in its lowest structure, is missing. Reactions weren't searched for and no barrier was calculated, so a member with no remark on a lower product may be only metastable too. Members can also differ in their cell, as each one's coverage shows, and unlike surfaces in their slab's thickness and in how fully they're ended. The methods beyond DFT are single points on r²SCAN+rVV10's structures. The RPA takes the whole slab and PBEsol's orbitals, and rSE adds renormalised single excitations. A CCSD(T)-corrected value is RPA+rSE's on the slab, or failing that r²SCAN+rVV10's, plus CCSD(T)'s difference from it on a capped cluster."], "members": [{"member": "SiCl4", "note": "0.9 per nm²; no bond to the surface; in r²SCAN+rVV10 its class is unchecked against measurements; in CCSD(T) its class is unchecked against measurements", "CCSD(T)-corrected": -0.25, "RPA+rSE": -0.25, "RPA": -0.21, "r²SCAN+rVV10": -0.28, "rev-vdW-DF2": -0.25, "RPBE-D3": -0.25, "HSE06-D3": -0.35, "ωB97M-V": -0.29}, {"member": "HfCl4", "note": "0.9 per nm²; Hf partly bonded to the surface's F at 2.96 Å; the search also met a lower product of a reaction, at -0.49 eV in r²SCAN+rVV10; in r²SCAN+rVV10 its class is unchecked against measurements; in CCSD(T) its class is unchecked against measurements", "CCSD(T)-corrected": -0.34, "RPA+rSE": -0.35, "RPA": -0.26, "r²SCAN+rVV10": -0.36, "rev-vdW-DF2": -0.29, "RPBE-D3": -0.27, "HSE06-D3": -0.46, "ωB97M-V": -0.38}], "agreement": {"margin": 0.05, "all methods": {"on_each_member's_sign": {"agree": 2, "disagree": 0}, "on_each_pair's_order": {"agree": 0, "disagree": 0, "too_close_to_tell": 1}}, "RPA+rSE against CCSD(T)-corrected": {"on_each_member's_sign": {"agree": 2, "disagree": 0}, "on_each_pair's_order": {"agree": 1, "disagree": 0}, "mean_difference": -0.005, "mean_absolute_difference_as_percent_of_the_mean_size": 1.7, "mean_absolute_difference_in_changes_between_members_as_percent_of_their_mean_size": 11.1}, "RPA against CCSD(T)-corrected": {"on_each_member's_sign": {"agree": 2, "disagree": 0}, "on_each_pair's_order": {"agree": 0, "disagree": 0, "too_close_to_tell": 1}, "mean_difference": 0.06, "mean_absolute_difference_as_percent_of_the_mean_size": 20.3, "mean_absolute_difference_in_changes_between_members_as_percent_of_their_mean_size": 44.4}, "r²SCAN+rVV10 against CCSD(T)-corrected": {"on_each_member's_sign": {"agree": 2, "disagree": 0}, "on_each_pair's_order": {"agree": 1, "disagree": 0}, "mean_difference": -0.025, "mean_absolute_difference_as_percent_of_the_mean_size": 8.5, "mean_absolute_difference_in_changes_between_members_as_percent_of_their_mean_size": 11.1}, "rev-vdW-DF2 against CCSD(T)-corrected": {"on_each_member's_sign": {"agree": 2, "disagree": 0}, "on_each_pair's_order": {"agree": 0, "disagree": 0, "too_close_to_tell": 1}, "mean_difference": 0.025, "mean_absolute_difference_as_percent_of_the_mean_size": 8.5, "mean_absolute_difference_in_changes_between_members_as_percent_of_their_mean_size": 55.6}, "RPBE-D3 against CCSD(T)-corrected": {"on_each_member's_sign": {"agree": 2, "disagree": 0}, "on_each_pair's_order": {"agree": 0, "disagree": 0, "too_close_to_tell": 1}, "mean_difference": 0.035, "mean_absolute_difference_as_percent_of_the_mean_size": 11.9, "mean_absolute_difference_in_changes_between_members_as_percent_of_their_mean_size": 77.8}, "HSE06-D3 against CCSD(T)-corrected": {"on_each_member's_sign": {"agree": 2, "disagree": 0}, "on_each_pair's_order": {"agree": 1, "disagree": 0}, "mean_difference": -0.11, "mean_absolute_difference_as_percent_of_the_mean_size": 37.3, "mean_absolute_difference_in_changes_between_members_as_percent_of_their_mean_size": 22.2}, "ωB97M-V against CCSD(T)-corrected": {"on_each_member's_sign": {"agree": 2, "disagree": 0}, "on_each_pair's_order": {"agree": 1, "disagree": 0}, "mean_difference": -0.04, "mean_absolute_difference_as_percent_of_the_mean_size": 13.6, "mean_absolute_difference_in_changes_between_members_as_percent_of_their_mean_size": 0.0}}}]}